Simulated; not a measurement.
{"material": "amorphous Sb₁₅Se₇₄.₈S₁₀.₂", "family": "chalcogenide glasses", "design": {"Ge": 0, "As": 0, "Sb": 15, "Si": 0, "Ga": 0, "chalcogens": {"Se": 88, "S": 12}}, "nominal_atomic_percent": {"Sb": 15, "Se": 74.8, "S": 10.2}, "method": "One small cell of this glass. Two learned potentials were used, both NEPs fitted to r²SCAN-D3. The second is the first, fitted further with 1,739 structures of Sb with S, Se or Te. The second quenched this cell from the melt, at the density of its own larger glasses. The first's quench, which is also among the runs, only gave the glass's own record its density. r²SCAN-D3 in the DFT code relaxed the atoms without spin, with the volume held, and HSE06 was run on the result. A gap lies between a cell's highest filled and lowest empty levels at Γ. The gap without tail states leaves about four orbitals per hundred atoms out of each band. The formation energy is from the elements' crystals, with no correction. The quench is many orders of magnitude faster than any real melt's, and the glass has no hydrogen or pores, so a deposited film may be denser or lighter. This composition may crystallise or unmix when it is really melted. The potentials' structures are approximate, which can leave the gaps a little too narrow, and the second's haven't been compared with measurements. No glass with Sb and without Ge was compared with measurements.", "check_against_measurements": "None of these values has been checked against measurements.", "atoms_in_the_cell": {"S": 8, "Sb": 12, "Se": 59}, "shows_crystalline_order": false, "formation_energy_ev_per_atom": 0.007, "r2scan_gap_ev": null, "r2scan_gap_without_tail_states_ev": 1.519, "hse06_gap_ev": null, "hse06_gap_without_tail_states_ev": 2.056, "relaxation": {"converged": true, "largest_force_left_ev_per_angstrom": 0.045}, "structure_from_the_learned_potential": {"cubic_cell_side_angstrom": 13.551, "positions_angstrom": {"S": [[6.297, 12.931, 4.739], [2.671, 3.518, 7.074], [9.064, 1.888, 9.222], [10.135, 0.11, 4.769], [10.31, 6.286, 1.335], [6.949, 11.564, 3.354], [5.556, 2.59, 8.879], [12.325, 12.569, 8.007]], "Sb": [[12.787, 11.15, 6.007], [2.565, 7.689, 7.32], [7.614, 3.737, 8.15], [10.475, 3.865, 2.026], [3.4, 4.557, 4.935], [5.562, 12.314, 13.542], [5.213, 1.213, 3.398], [0.042, 5.513, 0.283], [9.194, 13.115, 1.2], [12.43, 6.424, 7.308], [11.689, 4.023, 10.54], [5.895, 4.252, 11.896]], "Se": [[6.202, 8.758, 8.356], [0.327, 5.187, 11.282], [2.85, 12.157, 2.596], [6.296, 6.266, 3.273], [9.843, 6.149, 12.738], [0.496, 13.279, 5.156], [5.003, 8.057, 11.843], [3.74, 11.247, 7.912], [10.622, 3.934, 5.829], [0.288, 8.342, 8.383], [11.203, 11.177, 9.269], [3.88, 13.455, 10.371], [10.736, 7.769, 4.044], [4.684, 9.259, 1.915], [8.452, 8.569, 8.964], [3.991, 4.938, 10.236], [12.399, 9.981, 1.693], [3.041, 1.364, 12.009], [1.755, 6.576, 5.109], [8.177, 8.99, 11.293], [12.074, 4.381, 4.059], [7.886, 4.932, 10.417], [12.569, 3.142, 0.628], [5.979, 6.496, 13.275], [10.378, 11.473, 4.954], [11.34, 12.304, 13.45], [7.528, 6.336, 5.28], [0.645, 12.933, 2.846], [2.628, 5.083, 0.752], [13.14, 3.105, 8.506], [10.264, 8.431, 12.159], [6.056, 10.925, 7.496], [11.708, 2.134, 6.932], [6.237, 1.08, 0.994], [1.123, 0.216, 12.812], [1.705, 10.201, 12.774], [7.85, 11.153, 13.543], [5.895, 5.777, 6.811], [6.909, 4.217, 2.25], [9.08, 12.149, 9.639], [0.92, 11.919, 11.388], [10.771, 6.08, 9.251], [2.556, 9.814, 2.693], [3.073, 1.401, 6.76], [7.201, 2.77, 4.102], [13.279, 9.013, 13.259], [6.081, 13.024, 11.045], [3.081, 6.919, 11.101], [9.13, 1.406, 12.883], [11.103, 0.531, 11.936], [8.78, 0.159, 7.913], [2.627, 2.894, 1.529], [10.719, 8.227, 6.342], [11.169, 0.816, 2.981], [2.773, 10.065, 6.135], [5.422, 1.19, 7.206], [6.011, 9.586, 3.833], [1.667, 3.014, 3.646], [12.941, 8.359, 3.339]]}}, "structure_relaxed_by_dft": {"cubic_cell_side_angstrom": 13.551, "positions_angstrom": {"S": [[5.258, 12.711, 5.042], [2.956, 3.35, 7.045], [9.562, 2.025, 9.403], [10.614, 0.367, 4.635], [9.803, 6.028, 1.372], [6.978, 11.788, 4.395], [5.824, 2.409, 9.02], [12.557, 12.011, 7.976]], "Sb": [[12.953, 11.005, 5.707], [2.639, 7.654, 7.334], [7.489, 3.969, 8.133], [10.228, 3.446, 1.829], [3.34, 4.408, 4.813], [5.747, 12.2, 0.036], [4.736, 0.995, 3.429], [13.116, 5.552, 0.138], [9.495, 12.822, 1.341], [12.34, 6.561, 6.976], [11.547, 4.392, 10.166], [5.686, 4.084, 11.839]], "Se": [[5.737, 9.042, 9.138], [0.143, 5.491, 11.157], [2.804, 11.996, 2.21], [6.331, 6.142, 3.47], [9.781, 6.091, 12.705], [0.74, 13.227, 5.258], [5.354, 7.823, 12.037], [3.239, 11.153, 8.087], [10.556, 3.579, 5.788], [0.285, 8.1, 8.407], [11.234, 10.694, 9.068], [4.141, 13.406, 10.51], [10.822, 8.202, 3.798], [5.256, 9.368, 2.244], [7.953, 8.508, 8.909], [3.886, 5.115, 10.209], [12.919, 10.066, 1.372], [2.663, 1.513, 11.247], [1.772, 6.461, 5.205], [8.493, 9.332, 11.18], [11.147, 4.801, 3.875], [7.719, 4.994, 10.48], [12.299, 3.121, 0.262], [5.795, 6.032, 13.545], [10.638, 11.727, 4.586], [11.338, 12.038, 13.123], [7.362, 6.491, 5.527], [0.754, 12.841, 2.936], [2.146, 5.194, 0.762], [13.377, 3.908, 8.322], [10.397, 8.271, 11.977], [5.555, 11.304, 8.305], [12.432, 2.481, 6.674], [6.518, 0.612, 1.581], [1.04, 0.301, 12.513], [1.869, 10.272, 12.198], [7.933, 10.892, 0.291], [5.785, 5.796, 7.155], [7.043, 4.005, 2.734], [9.217, 12.074, 9.404], [0.749, 12.02, 11.096], [10.483, 6.328, 8.758], [2.972, 9.604, 2.563], [3.391, 1.261, 6.68], [6.505, 2.594, 4.564], [0.077, 8.959, 12.938], [6.274, 0.098, 11.507], [3.257, 7.091, 11.339], [9.007, 1.124, 13.027], [10.773, 0.321, 11.717], [9.488, 0.357, 8.006], [2.277, 3.021, 1.583], [10.787, 8.679, 6.089], [11.593, 1.039, 2.741], [2.876, 9.944, 6.096], [5.75, 0.984, 7.337], [6.425, 9.675, 4.295], [1.351, 3.089, 3.753], [13.076, 8.435, 3.104]]}}, "notes_on_the_results": {"why_null": "Values of r2scan_gap_ev and hse06_gap_ev that aren't known to be sound are left out."}, "run_times": ["the first learned potential's quench at 0.5 K/ps in LAMMPS, 4 melts to a run, 4 runs (400 to 401 atoms): 6,105 to 6,293 s each on 4 vCPUs (AMD EPYC).", "the second learned potential's quench at 0.5 K/ps in LAMMPS, 16 melts to a run: 7,442 s on 16 vCPUs (AMD EPYC).", "the second learned potential's quench of small cells in LAMMPS, 6 cells to a run: 96 s on 8 vCPUs (Intel Xeon).", "r²SCAN-D3 relaxation of the atoms in the DFT code, 6 cells to a run: 674 s on 16 vCPUs (Intel Xeon).", "HSE06 single point, 6 cells to a run: 321 s on 16 vCPUs (Intel Xeon).", "r²SCAN-D3 single point, 6 cells to a run: 325 s on 16 vCPUs (Intel Xeon)."]}